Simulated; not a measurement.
{"formula": "Fr2PtS2", "space_group": "Immm", "property": "orbital make-up of the electronic states", "method": {"name": "r²SCAN+rVV10, with Löwdin's projections of the states", "program": "our DFT code", "known_error": "In our tests on 61 crystals, our DFT code and VASP agreed within 0.05 eV on a centre and 1 point on a share nine times in ten, but another choice of orbitals often changes a share by 10 to 60% of itself, and typically moves a centre by 0.1 eV, or by 0.3 for an early metal's d and 0.7 for a metal's p."}, "notes": ["Our DFT code projects the states on free atoms' orbitals, made orthogonal by Löwdin's method, and our own script averages over energy, so counts and shares are approximate.", "A shell's centre is the mean energy of the middle 80% of its filled states, over all its element's atoms, and its marks are the means around their 10% and 90% points. Its count includes its share of the bonds, so a formally empty shell has one too.", "Energies are from the valence-band top, and states are counted down to −12 eV, or −17 for S 3p. A shell may have gaps between its marks, so its centre is a mean and needn't be a level. Weight in a distant band can pull a mark far out, and the centre too.", "The shares of the highest filled and the lowest empty state are means over any states that are degenerate with them. Those within 0.3 eV can differ, since a flatter band nearby can outweigh that state.", "The rest of the states lies in shells that aren't named, such as most elements' outer s, or in no orbital, as between the atoms. Most metals' empty p shells aren't projected on, so their neighbours' counts and shares take in part of that weight.", "These states are calculated without spin–orbit coupling, which would split Pt 5d.", "The remaining notes are on the crystal's structure and ground state.", "Nearly all the compounds of Fr from which the hull is built are copies of like elements' compounds, so a missing competing phase is likelier than usual.", "The gap in r²SCAN+rVV10 is typically 20 to 30% too narrow, by our tests."], "structure": {"cell": {"a": 3.726, "b": 7.496, "c": 10.622}, "sites": [["Fr", "4i", 0, 0, 0.3082], ["Pt", "2b", 0, 0.5, 0.5], ["S", "4g", 0, 0.2002, 0]], "relaxed_in": "r²SCAN+rVV10", "starting_structure": "a guess, made by putting other elements into another crystal's structure, with its cell estimated from like compounds, by learned potentials and a fit to DFT's volumes"}, "values": {"filled_shells": {"Pt 5d": {"electrons_per_atom": 8.7, "centre_eV": -2.81, "lower_mark_eV": -5.2, "upper_mark_eV": -1.0}, "S 3p": {"electrons_per_atom": 4.9, "centre_eV": -3.03, "lower_mark_eV": -5.9, "upper_mark_eV": -0.9}}, "shares_within_0.3_eV_of_the_valence_band_top_percent": {"S 3p": 55, "Pt 5d": 40, "the rest": 5}, "shares_within_0.3_eV_of_the_conduction_band_bottom_percent": {"S 3p": 40, "Pt 5d": 34, "the rest": 26}, "shares_of_the_highest_filled_state_percent": {"S 3p": 60, "Pt 5d": 37, "the rest": 3}, "shares_of_the_lowest_empty_state_percent": {"S 3p": 36, "Pt 5d": 35, "the rest": 29}}, "ground_state": {"method": "r²SCAN+rVV10", "program": "our DFT code", "energy_above_hull_meV_per_atom": 0, "magnetic_order": "none"}, "run_times": {"this_property": ["Our DFT code, r²SCAN+rVV10 single point with density of states (5 atoms, 8×8×8 k-mesh, 17×17×17 k-mesh for the density of states): 16 s on 16 vCPUs (AMD EPYC)."]}}